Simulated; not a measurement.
{"material": "F-43m AlP(100) on Fm-3m LaAs(100)", "family": "junctions of semiconductors and insulators", "design": {"substrate": "LaAs", "film": "AlP", "fit": 1}, "method": "Our DFT code. r²SCAN+rVV10 with PAW at 480 eV and a dipole correction, on two stoichiometric slabs that meet at one interface, in vacuum. A metal's slab is about 12 Å thick, and another's about 18 to 22 Å, or less in the densest crystals. The learned potential PET-MAD, with D3, thins the strained film, relaxes each slab's far face, and searches the placings of a few stored endings. It moves a magnetic metal, and some other magnets, only as a whole, and those thin as a usual metal does. For up to three pairs of endings, DFT then relaxes up to 6 Å on each side of the interface, with the rest of the film rigid, and the same atoms of each slab alone. The values are those of the pair with the highest work of separation less the cost of its two cuts, which is the potential's less what the bare slabs gain in DFT. Band edges are the unstrained bulk crystals' in HSE06, plus spin–orbit shifts from r²SCAN in VASP where an element is as heavy as Cu (in a magnet, only with Se, Br, Te or I). They are lined up by the atoms' potentials in each slab's middle, and followed to the interface along any field there. Where a metal's carriers enter r²SCAN's own bands, they are read just behind the relaxed atoms. The crystals were relaxed once beforehand in VASP's r²SCAN+rVV10, and PET-MAD ranked their faces.", "check_against_measurements": {"summary": "The valence offsets were compared with published measurements on 103 pairs, whatever face was measured, and the conduction offsets on 40, many of them derived from measured gaps. They were 0.91 and 0.93 eV off (root mean square). Half of the valence offsets were within 0.38 eV, but 19 missed by over 1 eV, and the worst by 3.9 eV. Sorted afterwards, those with a face that is said to be made neutral by a partly filled plane, or with a warning of a field, did no better than predicting no change, and those with a gap of over 6 eV were about 1.2 eV off. The work and the dipole are unchecked. About a fifth of the library was added after this comparison: most of its magnets, ordered alloys and semimetals, every crystal of over 24 atoms, and those with Pr, Nd or a noble gas.", "properties": {"valence offset": {"bar": "missed, with a mean error in a change of 0.92 eV, against a bar of 0.35 and 1.76 for predicting no change", "least_change_taken_as_resolved": "0.95 eV"}, "conduction offset": {"bar": "missed, with a mean error in a change of 0.70 eV, against a bar of 0.35 and 1.42 for predicting no change", "least_change_taken_as_resolved": "0.95 eV"}}}, "known_limit": "Our DFT code often warns that a k-mesh, which is shifted off Γ, lacks the crystal's symmetry. For 107 bulk crystals with that warning, the HSE06 gaps were within 0.1 eV of VASP's. Its effect on the slabs is untested.", "no_result": "LaAs has no gap in HSE06 with spin–orbit coupling.", "run_times": ["r²SCAN+rVV10 potentials and edges of a bulk crystal in our DFT code, 2 runs (2 atoms): 5 to 12 s each on 16 vCPUs (AMD EPYC).", "HSE06 band edges of a bulk crystal in our DFT code, 2 runs (2 atoms): 4 to 5 s each on 16 vCPUs (AMD EPYC).", "structure search with the learned potential PET-MAD and D3 (268 atoms): 699 s on 16 vCPUs (Intel Xeon)."]}